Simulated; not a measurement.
{"material": "Pm-3m ScAl₃(100) on P-3m1 Mg₃Sb₂(10-11)", "family": "metals on semiconductors and insulators", "design": {"substrate": "Mg3Sb2", "film": "ScAl3", "fit": 1}, "method": "One abrupt interface between two stoichiometric slabs in vacuum, at 0 K, with the film strained to the substrate. Indices are on the axes of each space group's standard setting. Each crystal was relaxed beforehand in r²SCAN+rVV10 in VASP. The learned potential PET-MAD ranked its faces and endings, and with D3 chose the arrangement, and but for magnetic metals and some other magnets set the film's thinning and inner displacements and each slab's far face, which DFT holds as they are. r²SCAN+rVV10 in our DFT code (PAW, 480 eV, dipole correction) relaxed up to 6 Å on each side of the interface, and the same atoms of each slab alone, for up to three pairs of endings. The values are those of the pair with the highest work of separation less the cost of its two cuts, which is the potential's less what the bare slabs gain in DFT. Band edges are those of the unstrained bulk crystals in HSE06, plus any spin–orbit shift from r²SCAN in VASP, lined up by the atoms' potentials in each slab's middle, and followed to the interface along any field there.", "check_against_measurements": {"summary": "The barriers were compared with published measurements on 249 pairs, whatever face was measured and with a pair's two barriers related by its measured gap, and were 0.45 eV off for electrons and 0.53 for holes (root mean square), with the largest misses on wide gaps. Their differences between two substrates under one metal beat predicting none, though for electrons only narrowly without the gaps of over 5 eV, but those between two metals on one substrate didn't: they were 0.44 eV off against 0.38, though 70% of those measured at 0.2 eV or more had the right sign. The works were compared with those of 62 pairs, mostly from liquid drops on ceramics or glass and then raised by 28% (the median by which the solid metals' calculated surface energies exceed their liquids' measured surface tensions), and were 0.76 J/m² too high on average, most of all on nitrides, SiC and diamond, and their differences were worse than predicting none (1.04 against 0.54 J/m²). The dipole is unchecked. Where two metals' barriers were calculated to differ by 0.65 eV or more, the measured difference was typically a third of that, so a ranking of metals is the calculation's, and may not hold in real contacts. The 25 electron barriers that were calculated at 0.6 eV or less, with 1.5 eV or more for holes, were 0.5 eV too low on average. About a fifth of the library was added after this comparison: most of its magnets, ordered alloys and semimetals, every crystal of over 24 atoms, and those with Pr, Nd or a noble gas. Eleven electron barriers with those metals, seven of them Cr's, were then 0.77 eV off, or 0.43 without Cr on BN, which was 2.2 eV too low. Three more were stopped unfinished.", "properties": {"electron barrier": {"bar": "missed, with an error in a change of substrate of 0.63 eV, against a bar of 0.40 and 1.31 for predicting no change", "least_change_taken_as_resolved": "0.65 eV"}, "hole barrier": {"bar": "missed, with an error in a change of substrate of 0.80 eV, against a bar of 0.40 and 1.71 for predicting no change", "least_change_taken_as_resolved": "0.8 eV"}}, "failed": {"a barrier's change between two metals on one substrate": "an error of 0.44 eV, against a bar of 0.40 and 0.38 for predicting no change", "work of separation": "an error in a change of 1.04 J/m², against a bar of 0.45 and 0.54 for predicting no change"}}, "known_limit": "Against measurements of liquid metals on crystals with a gap, this method's works of separation did worse than predicting no change. They are those of ideal, clean faces, and can be many times the measured ones, above all on diamond, SiC and nitrides.", "warnings": ["Nothing tests how far the two crystals would react in time, or whether this interface could be grown. Other faces, endings or oxygen contents can give very different values."], "caution": "Some of these results are doubtful; see the notes after them.", "substrate": {"formula": "Mg3Sb2", "space_group": "P-3m1", "lattice_lengths_A": [4.559, 4.559, 7.203], "face": "(10-11)", "cells_in_the_ending": 1, "outer_planes_before_relaxing": "Mg, Sb at 0.7 Å, Mg at 1.0 Å, Sb at 1.4 Å", "on_the_relaxed_bare_face": "each element's outermost atom lies at a depth of 0.0 Å for Mg and 0.4 Å for Sb", "hse06_gap_eV": 0.52, "r2scan_rvv10_gap_without_spin_orbit_coupling_eV": 0.54, "spin_orbit_coupling_included": true, "bare_ionisation_energy_eV": 3.74, "bare_electron_affinity_eV": 3.22}, "film": {"formula": "ScAl3", "space_group": "Pm-3m", "lattice_lengths_A": [4.079, 4.079, 4.079], "face": "(100)", "cells_in_the_ending": 1, "outer_planes_before_relaxing": "ScAl, Al₂ at 2.0 Å", "on_the_relaxed_bare_face": "each element's outermost atom lies at a depth of 0.0 Å for Sc and 0.1 Å for Al", "note": "The lattice lengths are the unstrained crystal's, and the bare levels the strained film's.", "bare_work_function_eV": 3.77}, "fit": "9 cells of ScAl₃(100) on 4 of Mg₃Sb₂(10-11), with [012] along [1-210], in 149.8 Å² and 248 atoms; the film is strained by +2.8% and −2.7% in the plane and +0.2% along its normal", "values": {"electron_barrier_eV": -0.14, "hole_barrier_eV": 0.66, "work_of_separation_J_per_m2": 0.95, "shortest_distance_across_A": 2.66, "interface_dipole_eV": 0.69}, "standard_errors": {"electron_barrier_eV": 0.2, "hole_barrier_eV": 0.2, "interface_dipole_eV": 0.2}, "definitions": {"electron_barrier_eV": "The substrate's conduction edge less the Fermi level.", "hole_barrier_eV": "The Fermi level less the substrate's valence edge.", "work_of_separation_J_per_m2": "The energy to part the interface into two relaxed slabs, with the film still strained.", "shortest_distance_across_A": "The shortest distance between an atom of the substrate and one of the film.", "interface_dipole_eV": "How far joining raises the film's levels against the substrate's, from where a common vacuum level puts them.", "standard_errors": "Rough allowances for tied endings, a field in a slab, charge in r²SCAN's bands or a semimetal's gap on the k-mesh. They aren't statistical, and leave out the method's own error."}, "search": ["the learned potential PET-MAD, with D3's dispersion, relaxed 32 placings of 2 pairs of endings, and has a work of separation of 1.08 J/m² for this one", "Mg₃Sb₂ ends, before relaxing and in one cell of its face, in Mg, Sb at 0.7 Å, Mg at 1.0 Å, Sb at 1.4 Å", "ScAl₃ ends, before relaxing and in one cell of its face, in ScAl, Al₂ at 2.0 Å"], "other_endings": ["in the same DFT with ScAl₃ ending in Al₂, ScAl at 2.0 Å, which ranks 0.14 J/m² behind: electron barrier 0.08 eV, hole barrier 0.44 eV, dipole +1.15 eV and work of separation 0.84 J/m², with a bare work function of 4.45 eV for ScAl₃ and Al–Mg nearest across (its joined cell's furthest atom, of Mg, moved 0.54 Å)"], "bonding": "shortest distance across 2.66 Å (Al–Mg, the film's atom first); contacts within 1.17 times their covalent radii and 0.7 Å of both atoms' shortest: Al–Mg 4.7 per nm² at 2.66–3.06 Å, Al–Sb 2.0 per nm² at 2.73–3.01 Å, Sc–Mg 8.0 per nm² at 2.79–3.51 Å, Sc–Sb 8.0 per nm² at 3.03–3.46 Å", "structure": {"cell_A": [[9.118, 0.0, 0.0], [-4.559, 16.429, 0.0], [0.0, 0.0, 48.0]], "symbols": "Mg Sb Mg Sb Mg Mg Sb Mg Sb Mg Mg Sb Mg Sb Mg Mg Sb Mg Sb Mg Mg Sb Mg Sb Mg Mg Sb Mg Sb Mg Mg Sb Mg Sb Mg Mg Sb Mg Sb Mg Mg Sb Mg Sb Mg Mg Sb Mg Sb Mg Mg Sb Mg Sb Mg Mg Sb Mg Sb Mg Mg Sb Mg Sb Mg Mg Sb Mg Sb Mg Mg Sb Mg Sb Mg Mg Sb Mg Sb Mg Mg Sb Mg Sb Mg Mg Sb Mg Sb Mg Mg Sb Mg Sb Mg Mg Sb Mg Sb Mg Mg Sb Mg Sb Mg Mg Sb Mg Sb Mg Mg Sb Mg Sb Mg Mg Sb Mg Sb Mg Mg Sb Mg Sb Mg Mg Sb Mg Sb Mg Mg Sb Mg Sb Mg Mg Sb Mg Sb Mg Al Al Sc Al Al Al Sc Al Al Al Sc Al Al Al Sc Al Al Al Sc Al Al Al Sc Al Al Al Sc Al Al Al Sc Al Al Al Sc Al Al Al Sc Al Al Al Sc Al Al Al Sc Al Al Al Sc Al Al Al Sc Al Al Al Sc Al Al Al Sc Al Al Al Sc Al Al Al Sc Al Al Al Sc Al Al Al Sc Al Al Al Sc Al Al Al Sc Al Al Al Sc Al Al Al Sc Al Al Al Sc Al Al Al Sc Al Al Al Sc Al", "substrate_atoms": 140, "positions_from_the_learned_potential_A": [[-0.0, 1.53, 6.66], [2.28, 3.07, 7.03], [-0.0, 5.12, 7.72], [2.28, 7.11, 7.67], [2.28, 0.37, 8.51], [2.28, 3.33, 9.86], [-0.0, 4.88, 10.59], [2.28, 7.0, 10.8], [2.28, 0.79, 11.3], [0.0, 2.31, 11.97], [-0.0, 5.25, 13.35], [2.28, 6.77, 14.02], [2.28, 0.62, 14.39], [-0.0, 2.69, 14.76], [2.28, 4.21, 15.43], [2.28, 7.15, 16.82], [2.28, 0.45, 17.49], [0.0, 2.52, 17.85], [2.28, 4.59, 18.22], [0.0, 6.1, 18.89], [2.28, 0.84, 20.28], [0.0, 2.35, 20.95], [2.28, 4.42, 21.32], [-0.0, 6.49, 21.68], [2.28, 8.0, 22.35], [-0.0, 2.73, 23.74], [2.25, 4.24, 24.58], [0.05, 6.29, 24.48], [9.06, 0.11, 25.21], [2.23, 1.68, 25.89], [2.21, 4.98, 27.35], [-0.01, 6.33, 28.75], [-4.23, 16.32, 28.28], [2.19, 2.32, 28.68], [-0.71, 3.5, 28.54], [-2.28, 9.75, 6.66], [-0.0, 11.29, 7.03], [-2.28, 13.34, 7.72], [-0.0, 15.33, 7.67], [-0.0, 8.59, 8.51], [0.0, 11.55, 9.86], [-2.28, 13.1, 10.59], [0.0, 15.21, 10.8], [-0.0, 9.01, 11.3], [-2.28, 10.52, 11.97], [-2.28, 13.47, 13.35], [0.0, 14.98, 14.02], [0.0, 8.84, 14.39], [-2.28, 10.91, 14.76], [0.0, 12.42, 15.43], [-0.0, 15.37, 16.82], [0.0, 8.67, 17.49], [-2.28, 10.74, 17.85], [-0.0, 12.8, 18.22], [-2.28, 14.32, 18.89], [-0.0, 9.05, 20.28], [-2.28, 10.56, 20.95], [-0.0, 12.63, 21.32], [-2.28, 14.7, 21.68], [0.0, 16.22, 22.35], [-2.28, 10.95, 23.74], [0.03, 12.46, 24.44], [-2.24, 14.56, 24.7], [-2.15, 8.24, 25.22], [0.05, 9.93, 25.83], [0.22, 13.05, 27.19], [-2.26, 14.33, 27.72], [-2.3, 8.41, 28.43], [0.18, 10.42, 28.62], [-2.22, 11.88, 28.88], [4.56, 1.53, 6.66], [6.84, 3.07, 7.03], [4.56, 5.12, 7.72], [6.84, 7.11, 7.67], [6.83, 0.37, 8.51], [6.84, 3.33, 9.86], [4.56, 4.88, 10.59], [6.84, 7.0, 10.8], [6.84, 0.79, 11.3], [4.56, 2.31, 11.97], [4.56, 5.25, 13.35], [6.84, 6.77, 14.02], [6.84, 0.62, 14.39], [4.56, 2.69, 14.76], [6.84, 4.21, 15.43], [6.84, 7.15, 16.82], [6.84, 0.45, 17.49], [4.56, 2.52, 17.85], [6.84, 4.59, 18.22], [4.56, 6.1, 18.89], [6.84, 0.84, 20.28], [4.56, 2.35, 20.95], [6.84, 4.42, 21.32], [4.56, 6.49, 21.68], [6.84, 8.0, 22.35], [4.56, 2.73, 23.74], [6.83, 4.22, 24.62], [4.48, 6.26, 24.54], [4.52, 0.17, 25.18], [6.8, 1.66, 25.89], [6.84, 5.79, 26.92], [4.52, 6.37, 28.49], [-0.29, 16.15, 28.36], [6.59, 1.33, 28.72], [4.84, 3.59, 28.66], [2.28, 9.75, 6.66], [4.56, 11.29, 7.03], [2.28, 13.34, 7.72], [4.56, 15.33, 7.67], [4.56, 8.59, 8.51], [4.56, 11.55, 9.86], [2.28, 13.1, 10.59], [4.56, 15.21, 10.8], [4.56, 9.01, 11.3], [2.28, 10.52, 11.97], [2.28, 13.47, 13.35], [4.56, 14.98, 14.02], [4.56, 8.84, 14.39], [2.28, 10.91, 14.76], [4.56, 12.42, 15.43], [4.56, 15.37, 16.82], [4.56, 8.67, 17.49], [2.28, 10.74, 17.85], [4.56, 12.8, 18.22], [2.28, 14.32, 18.89], [4.56, 9.05, 20.28], [2.28, 10.56, 20.95], [4.56, 12.63, 21.32], [2.28, 14.7, 21.68], [4.56, 16.22, 22.35], [2.28, 10.95, 23.74], [4.56, 12.44, 24.26], [2.22, 14.65, 24.57], [2.25, 8.24, 25.19], [4.58, 9.77, 25.44], [4.49, 13.06, 26.95], [2.38, 14.34, 28.53], [2.41, 8.51, 28.16], [4.82, 10.32, 28.07], [2.73, 11.61, 28.95], [-4.0, 15.33, 41.34], [-0.21, 1.63, 41.32], [3.34, 16.23, 39.22], [1.57, 0.72, 39.28], [-4.0, 15.32, 37.19], [-0.21, 1.63, 37.19], [3.32, 16.24, 35.12], [1.56, 0.72, 35.13], [-4.03, 15.3, 33.05], [-0.21, 1.63, 33.05], [3.26, 16.19, 30.98], [1.45, 0.69, 31.07], [-0.96, 4.37, 41.34], [-1.73, 7.11, 41.32], [6.38, 5.28, 39.22], [0.05, 6.2, 39.28], [-0.96, 4.37, 37.19], [-1.73, 7.11, 37.19], [6.39, 5.28, 35.18], [0.07, 6.2, 35.14], [-0.98, 4.39, 33.11], [-1.74, 7.13, 33.14], [6.47, 5.39, 30.87], [0.1, 6.23, 31.47], [2.58, 2.55, 41.34], [1.82, 5.28, 41.32], [0.81, 3.46, 39.22], [3.59, 4.37, 39.28], [2.58, 2.54, 37.19], [1.82, 5.28, 37.19], [0.82, 3.45, 35.13], [3.63, 4.36, 35.16], [2.61, 2.52, 33.07], [1.92, 5.28, 33.16], [0.91, 3.56, 31.11], [3.7, 4.36, 31.23], [6.13, 0.72, 41.34], [5.36, 3.46, 41.32], [4.35, 1.63, 39.22], [7.14, 2.54, 39.28], [6.13, 0.72, 37.19], [5.37, 3.46, 37.19], [4.36, 1.62, 35.15], [7.14, 2.54, 35.15], [6.11, 0.74, 33.04], [5.44, 3.46, 33.08], [4.34, 1.63, 30.96], [7.24, 2.65, 31.13], [-2.48, 9.85, 41.34], [-3.25, 12.58, 41.32], [4.86, 10.76, 39.22], [-1.47, 11.67, 39.28], [-2.48, 9.84, 37.19], [-3.25, 12.58, 37.19], [4.84, 10.76, 35.17], [-1.49, 11.68, 35.14], [-2.49, 9.83, 33.15], [-3.32, 12.61, 33.15], [4.88, 10.74, 31.05], [-1.55, 11.68, 31.45], [1.06, 8.02, 41.34], [0.3, 10.76, 41.32], [-0.71, 8.93, 39.22], [2.07, 9.85, 39.28], [1.06, 8.02, 37.19], [0.3, 10.76, 37.19], [-0.7, 8.94, 35.17], [2.09, 9.85, 35.17], [1.12, 8.06, 33.12], [0.33, 10.74, 33.11], [-0.69, 8.92, 31.07], [2.12, 9.79, 31.13], [4.61, 6.2, 41.34], [3.85, 8.93, 41.32], [2.83, 7.11, 39.22], [5.62, 8.02, 39.28], [4.61, 6.19, 37.19], [3.85, 8.93, 37.19], [2.87, 7.11, 35.16], [5.63, 8.02, 35.17], [4.68, 6.19, 33.06], [3.87, 8.92, 33.09], [2.86, 7.05, 31.02], [5.69, 8.05, 31.2], [-0.46, 13.5, 41.34], [-1.22, 16.23, 41.32], [-2.23, 14.41, 39.22], [0.55, 15.32, 39.28], [-0.46, 13.5, 37.19], [-1.22, 16.23, 37.19], [-2.26, 14.42, 35.17], [0.54, 15.33, 35.13], [-0.51, 13.56, 33.1], [-1.3, 16.24, 33.06], [-2.3, 14.39, 30.87], [0.44, 15.35, 31.18], [3.09, 11.68, 41.34], [2.33, 14.41, 41.32], [1.31, 12.58, 39.22], [4.1, 13.5, 39.28], [3.09, 11.67, 37.19], [2.33, 14.41, 37.19], [1.3, 12.59, 35.14], [4.07, 13.5, 35.14], [3.06, 11.67, 33.08], [2.29, 14.4, 33.05], [1.16, 12.6, 31.04], [4.05, 13.42, 31.13]], "relaxed_positions_A": [[-0.0, 1.53, 6.66], [2.28, 3.07, 7.03], [-0.0, 5.12, 7.72], [2.28, 7.11, 7.67], [2.28, 0.37, 8.51], [2.28, 3.33, 9.86], [-0.0, 4.88, 10.59], [2.28, 7.0, 10.8], [2.28, 0.79, 11.3], [0.0, 2.31, 11.97], [0.0, 5.25, 13.35], [2.28, 6.77, 14.02], [2.28, 0.62, 14.39], [0.0, 2.69, 14.76], [2.28, 4.21, 15.43], [2.28, 7.15, 16.82], [2.28, 0.45, 17.49], [0.0, 2.52, 17.85], [2.28, 4.59, 18.22], [0.0, 6.1, 18.89], [2.28, 0.84, 20.28], [0.0, 2.35, 20.95], [2.28, 4.42, 21.32], [0.0, 6.49, 21.68], [2.28, 8.0, 22.35], [0.0, 2.73, 23.74], [2.25, 4.22, 24.59], [0.07, 6.28, 24.51], [9.06, 0.14, 25.18], [2.23, 1.66, 25.95], [2.25, 4.94, 27.41], [0.05, 6.35, 28.79], [-4.2, 16.32, 28.37], [2.21, 2.33, 28.69], [-0.75, 3.52, 28.63], [-2.28, 9.75, 6.66], [-0.0, 11.29, 7.03], [-2.28, 13.34, 7.72], [-0.0, 15.33, 7.67], [-0.0, 8.59, 8.51], [0.0, 11.55, 9.86], [-2.28, 13.1, 10.59], [0.0, 15.21, 10.8], [0.0, 9.01, 11.3], [-2.28, 10.52, 11.97], [-2.28, 13.47, 13.35], [0.0, 14.98, 14.02], [0.0, 8.84, 14.39], [-2.28, 10.91, 14.76], [0.0, 12.42, 15.43], [0.0, 15.37, 16.82], [0.0, 8.67, 17.49], [-2.28, 10.74, 17.85], [0.0, 12.8, 18.22], [-2.28, 14.32, 18.89], [0.0, 9.05, 20.28], [-2.28, 10.56, 20.95], [0.0, 12.63, 21.32], [-2.28, 14.7, 21.68], [0.0, 16.22, 22.35], [-2.28, 10.95, 23.74], [0.03, 12.45, 24.42], [-2.24, 14.57, 24.72], [-2.15, 8.24, 25.17], [0.02, 9.93, 25.84], [0.2, 13.02, 27.2], [-2.25, 14.35, 27.69], [-2.3, 8.4, 28.53], [0.16, 10.44, 28.59], [-2.21, 11.92, 28.92], [4.56, 1.53, 6.66], [6.84, 3.07, 7.03], [4.56, 5.12, 7.72], [6.84, 7.11, 7.67], [6.83, 0.37, 8.51], [6.84, 3.33, 9.86], [4.56, 4.88, 10.59], [6.84, 7.0, 10.8], [6.84, 0.79, 11.3], [4.56, 2.31, 11.97], [4.56, 5.25, 13.35], [6.84, 6.77, 14.02], [6.84, 0.62, 14.39], [4.56, 2.69, 14.76], [6.84, 4.21, 15.43], [6.84, 7.15, 16.82], [6.84, 0.45, 17.49], [4.56, 2.52, 17.85], [6.84, 4.59, 18.22], [4.56, 6.1, 18.89], [6.84, 0.84, 20.28], [4.56, 2.35, 20.95], [6.84, 4.42, 21.32], [4.56, 6.49, 21.68], [6.84, 8.0, 22.35], [4.56, 2.73, 23.74], [6.82, 4.23, 24.55], [4.47, 6.26, 24.64], [4.52, 0.2, 25.14], [6.8, 1.69, 25.92], [6.86, 5.72, 26.95], [4.54, 6.38, 28.45], [-0.25, 16.08, 28.45], [6.58, 1.29, 28.72], [4.9, 3.6, 28.71], [2.28, 9.75, 6.66], [4.56, 11.29, 7.03], [2.28, 13.34, 7.72], [4.56, 15.33, 7.67], [4.56, 8.59, 8.51], [4.56, 11.55, 9.86], [2.28, 13.1, 10.59], [4.56, 15.21, 10.8], [4.56, 9.01, 11.3], [2.28, 10.52, 11.97], [2.28, 13.47, 13.35], [4.56, 14.98, 14.02], [4.56, 8.84, 14.39], [2.28, 10.91, 14.76], [4.56, 12.42, 15.43], [4.56, 15.37, 16.82], [4.56, 8.67, 17.49], [2.28, 10.74, 17.85], [4.56, 12.8, 18.22], [2.28, 14.32, 18.89], [4.56, 9.05, 20.28], [2.28, 10.56, 20.95], [4.56, 12.63, 21.32], [2.28, 14.7, 21.68], [4.56, 16.22, 22.35], [2.28, 10.95, 23.74], [4.55, 12.44, 24.25], [2.2, 14.67, 24.68], [2.24, 8.27, 25.17], [4.59, 9.76, 25.44], [4.51, 13.04, 26.96], [2.38, 14.31, 28.45], [2.42, 8.54, 28.26], [4.86, 10.33, 28.05], [2.74, 11.59, 28.98], [-3.99, 15.35, 41.42], [-0.19, 1.65, 41.4], [3.36, 16.25, 39.3], [1.58, 0.74, 39.36], [-3.99, 15.34, 37.27], [-0.19, 1.65, 37.27], [3.34, 16.25, 35.18], [1.57, 0.73, 35.2], [-4.02, 15.32, 33.11], [-0.19, 1.64, 33.09], [3.27, 16.18, 31.01], [1.48, 0.69, 31.11], [-0.95, 4.39, 41.42], [-1.71, 7.13, 41.4], [6.39, 5.3, 39.3], [0.06, 6.21, 39.36], [-0.95, 4.39, 37.27], [-1.71, 7.13, 37.27], [6.41, 5.3, 35.23], [0.09, 6.21, 35.19], [-0.97, 4.38, 33.17], [-1.75, 7.14, 33.18], [6.47, 5.38, 30.93], [0.11, 6.24, 31.52], [2.6, 2.57, 41.42], [1.84, 5.3, 41.4], [0.82, 3.48, 39.3], [3.61, 4.39, 39.36], [2.6, 2.56, 37.27], [1.84, 5.3, 37.27], [0.84, 3.47, 35.19], [3.64, 4.38, 35.22], [2.63, 2.55, 33.12], [1.94, 5.29, 33.19], [0.91, 3.57, 31.14], [3.7, 4.37, 31.25], [6.14, 0.74, 41.42], [5.38, 3.48, 41.4], [4.37, 1.65, 39.3], [7.16, 2.56, 39.36], [6.15, 0.74, 37.27], [5.38, 3.48, 37.27], [4.37, 1.65, 35.2], [7.15, 2.56, 35.2], [6.12, 0.73, 33.09], [5.43, 3.47, 33.12], [4.35, 1.63, 30.99], [7.24, 2.63, 31.18], [-2.47, 9.87, 41.42], [-3.23, 12.6, 41.4], [4.87, 10.78, 39.3], [-1.45, 11.69, 39.36], [-2.47, 9.86, 37.27], [-3.23, 12.6, 37.27], [4.87, 10.77, 35.25], [-1.47, 11.7, 35.22], [-2.49, 9.84, 33.2], [-3.31, 12.62, 33.2], [4.89, 10.75, 31.08], [-1.53, 11.7, 31.49], [1.08, 8.04, 41.42], [0.32, 10.78, 41.4], [-0.7, 8.95, 39.3], [2.09, 9.87, 39.36], [1.08, 8.04, 37.27], [0.32, 10.78, 37.27], [-0.68, 8.96, 35.22], [2.11, 9.87, 35.24], [1.15, 8.08, 33.18], [0.36, 10.76, 33.16], [-0.65, 8.95, 31.11], [2.16, 9.82, 31.19], [4.62, 6.22, 41.42], [3.86, 8.95, 41.4], [2.85, 7.13, 39.3], [5.64, 8.04, 39.36], [4.63, 6.21, 37.27], [3.86, 8.95, 37.27], [2.88, 7.12, 35.22], [5.64, 8.04, 35.24], [4.67, 6.2, 33.11], [3.88, 8.95, 33.16], [2.88, 7.07, 31.04], [5.7, 8.08, 31.26], [-0.44, 13.52, 41.42], [-1.2, 16.25, 41.4], [-2.22, 14.43, 39.3], [0.57, 15.34, 39.36], [-0.44, 13.52, 37.27], [-1.2, 16.25, 37.27], [-2.24, 14.44, 35.24], [0.55, 15.34, 35.19], [-0.49, 13.56, 33.16], [-1.27, 16.26, 33.12], [-2.3, 14.4, 30.95], [0.44, 15.33, 31.24], [3.1, 11.69, 41.42], [2.34, 14.43, 41.4], [1.33, 12.6, 39.3], [4.12, 13.52, 39.36], [3.11, 11.69, 37.27], [2.34, 14.43, 37.27], [1.32, 12.6, 35.21], [4.1, 13.51, 35.22], [3.09, 11.68, 33.15], [2.31, 14.41, 33.12], [1.2, 12.61, 31.07], [4.08, 13.43, 31.17]], "largest_force_eV_per_A": 0.02}, "notes_on_the_results": {"warnings": ["The Fermi level has reached r²SCAN's own conduction band, whose carriers hold it back, so the barriers are less sure. The edges are read just behind the relaxed atoms.", "A negative barrier's size isn't reliable, since the edges were corrected after the charge had settled, and the k-mesh misses the band's extremum. It means that there is little or no barrier, and that the other is about the gap."]}, "run_times": ["structure search with the learned potential PET-MAD and D3 (248 atoms): 487 s on 16 vCPUs (AMD EPYC).", "r²SCAN+rVV10 potentials and edges of a bulk crystal in our DFT code (5 atoms): 9 s on 16 vCPUs (AMD EPYC).", "HSE06 band edges of a bulk crystal in our DFT code (5 atoms): 8 s on 16 vCPUs (AMD EPYC).", "r²SCAN+rVV10 relaxation of a slab in our DFT code, 5 runs (108 to 248 atoms): 33 to 2,653 s each on 16 vCPUs (AMD EPYC, Intel Xeon).", "r²SCAN+rVV10 single point of a slab in our DFT code, 5 runs (108 to 248 atoms): 31 to 850 s each on 16 vCPUs (AMD EPYC, Intel Xeon)."]}